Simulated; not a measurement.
{"material": "P-3m1 Rb₂PtC₂(10-10) on P6₃mc ZnO(11-20)", "family": "junctions of semiconductors and insulators", "design": {"substrate": "ZnO", "film": "Rb2PtC2", "fit": 1}, "method": "One abrupt interface between two stoichiometric slabs in vacuum, at 0 K, with the film strained to the substrate. Indices are on the axes of each space group's standard setting. Each crystal was relaxed beforehand in r²SCAN+rVV10 in VASP. The learned potential PET-MAD ranked its faces and endings, and with D3 chose the arrangement, and but for magnetic metals and some other magnets set the film's thinning and inner displacements and each slab's far face, which DFT holds as they are. r²SCAN+rVV10 in our DFT code (PAW, 480 eV, dipole correction) relaxed up to 6 Å on each side of the interface, and the same atoms of each slab alone, for up to three pairs of endings. The values are those of the pair with the highest work of separation less the cost of its two cuts, which is the potential's less what the bare slabs gain in DFT. Band edges are those of the unstrained bulk crystals in HSE06, plus any spin–orbit shift from r²SCAN in VASP, lined up by the atoms' potentials in each slab's middle, and followed to the interface along any field there.", "check_against_measurements": {"summary": "The valence offsets were compared with published measurements on 103 pairs, whatever face was measured, and the conduction offsets on 40, many of them derived from measured gaps. They were 0.91 and 0.93 eV off (root mean square). Half of the valence offsets were within 0.38 eV, but 19 missed by over 1 eV, and the worst by 3.9 eV. Sorted afterwards, those with a face that is said to be made neutral by a partly filled plane, or with a warning of a field, did no better than predicting no change, and those with a gap of over 6 eV were about 1.2 eV off. The work and the dipole are unchecked. About a fifth of the library was added after this comparison: most of its magnets, ordered alloys and semimetals, every crystal of over 24 atoms, and those with Pr, Nd or a noble gas.", "properties": {"valence offset": {"bar": "missed, with a mean error in a change of 0.92 eV, against a bar of 0.35 and 1.76 for predicting no change", "least_change_taken_as_resolved": "0.95 eV"}, "conduction offset": {"bar": "missed, with a mean error in a change of 0.70 eV, against a bar of 0.35 and 1.42 for predicting no change", "least_change_taken_as_resolved": "0.95 eV"}}}, "warnings": ["Nothing tests how far the two crystals would react in time, or whether this interface could be grown. Other faces, endings or oxygen contents can give very different values."], "caution": "Some of these results are doubtful; see the notes after them.", "substrate": {"formula": "ZnO", "space_group": "P6_3mc", "lattice_lengths_A": [3.232, 3.232, 5.202], "face": "(11-20)", "cells_in_the_ending": 1, "outer_planes_before_relaxing": "Zn₂O₂, Zn₂O₂ at 1.6 Å", "on_the_relaxed_bare_face": "each element's outermost atom lies at a depth of 0.0 Å for O and 0.2 Å for Zn", "hse06_gap_eV": 2.52, "r2scan_rvv10_gap_without_spin_orbit_coupling_eV": 1.19, "spin_orbit_coupling_included": true, "bare_ionisation_energy_eV": 7.15, "bare_electron_affinity_eV": 4.63}, "film": {"formula": "Rb2PtC2", "space_group": "P-3m1", "lattice_lengths_A": [5.352, 5.352, 5.191], "face": "(10-10)", "cells_in_the_ending": 1, "outer_planes_before_relaxing": "Rb, PtC₂ at 1.5 Å", "on_the_relaxed_bare_face": "each element's outermost atom lies at a depth of 0.0 Å for Rb, 1.3 Å for C and 1.3 Å for Pt", "note": "The lattice lengths are the unstrained crystal's, and the bare levels the strained film's.", "hse06_gap_eV": 1.49, "r2scan_rvv10_gap_without_spin_orbit_coupling_eV": 1.19, "spin_orbit_coupling_included": true, "bare_ionisation_energy_eV": 2.21, "bare_electron_affinity_eV": 0.73}, "fit": "1 cell of Rb₂PtC₂(10-10) on 1 of ZnO(11-20), with [0001] along [0001], in 29.1 Å² and 81 atoms; the film is strained by +4.6% and +0.2% in the plane and −2.3% along its normal", "values": {"valence_offset_eV": 2.03, "conduction_offset_eV": 1.0, "work_of_separation_J_per_m2": 0.71, "shortest_distance_across_A": 2.63, "interface_dipole_eV": -2.9, "alignment": "staggered (type II), with the lower conduction edge in ZnO and the higher valence edge in Rb₂PtC₂"}, "standard_errors": {"valence_offset_eV": 0.2, "conduction_offset_eV": 0.2, "interface_dipole_eV": 0.2}, "definitions": {"valence_offset_eV": "The film's valence edge less the substrate's.", "conduction_offset_eV": "The film's conduction edge less the substrate's.", "work_of_separation_J_per_m2": "The energy to part the interface into two relaxed slabs, with the film still strained.", "shortest_distance_across_A": "The shortest distance between an atom of the substrate and one of the film.", "interface_dipole_eV": "How far joining raises the film's levels against the substrate's, from where a common vacuum level puts them.", "standard_errors": "Rough allowances for tied endings, a field in a slab, charge in r²SCAN's bands or a semimetal's gap on the k-mesh. They aren't statistical, and leave out the method's own error."}, "search": ["the learned potential PET-MAD, with D3's dispersion, relaxed 32 placings, and has a work of separation of 0.80 J/m² for this one", "ZnO ends, before relaxing and in one cell of its face, in Zn₂O₂, Zn₂O₂ at 1.6 Å", "Rb₂PtC₂ ends, before relaxing and in one cell of its face, in Rb, PtC₂ at 1.5 Å"], "other_endings": [], "bonding": "shortest distance across 2.63 Å (Pt–Zn, the film's atom first); contacts within 1.17 times their covalent radii and 0.7 Å of both atoms' shortest: Pt–Zn 3.4 per nm² at 2.63 Å, Rb–O 10.3 per nm² at 2.84–3.24 Å, Rb–Zn 10.3 per nm² at 3.00–3.49 Å", "structure": {"cell_A": [[5.202, 0.0, 0.0], [0.0, 5.598, 0.0], [0.0, 0.0, 57.6]], "symbols": "Zn Zn O O Zn Zn O O Zn Zn O O Zn Zn O O Zn Zn O O Zn Zn O O Zn Zn O O Zn Zn O O Zn Zn O O Zn Zn O O Zn Zn O O Zn Zn O O Zn Zn O O Zn Zn O O Rb Pt C C Rb Rb Pt C C Rb Rb Pt C C Rb Rb Pt C C Rb Rb Pt C C Rb", "substrate_atoms": 56, "positions_from_the_learned_potential_A": [[5.06, 0.71, 7.45], [2.47, 4.9, 7.45], [3.24, 0.98, 7.2], [0.64, 4.63, 7.2], [5.2, 3.69, 8.77], [2.6, 1.91, 8.77], [3.23, 3.76, 8.82], [0.63, 1.84, 8.82], [5.19, 0.92, 10.45], [2.59, 4.68, 10.45], [3.22, 0.95, 10.42], [0.62, 4.65, 10.42], [0.0, 3.73, 12.04], [2.6, 1.87, 12.04], [3.23, 3.73, 12.04], [0.63, 1.87, 12.04], [0.0, 0.93, 13.66], [2.6, 4.66, 13.66], [3.23, 0.93, 13.66], [0.63, 4.66, 13.66], [0.0, 3.73, 15.27], [2.6, 1.87, 15.27], [3.23, 3.73, 15.27], [0.63, 1.87, 15.27], [0.0, 0.93, 16.89], [2.6, 4.66, 16.89], [3.23, 0.93, 16.89], [0.63, 4.66, 16.89], [0.0, 3.73, 18.5], [2.6, 1.87, 18.5], [3.23, 3.73, 18.5], [0.63, 1.87, 18.5], [0.0, 0.93, 20.12], [2.6, 4.66, 20.12], [3.23, 0.93, 20.12], [0.63, 4.66, 20.12], [0.0, 3.73, 21.74], [2.6, 1.87, 21.74], [3.23, 3.73, 21.74], [0.63, 1.87, 21.74], [5.19, 0.93, 23.32], [2.61, 4.68, 23.34], [3.22, 0.95, 23.39], [0.64, 4.67, 23.34], [5.2, 3.68, 24.88], [2.59, 1.88, 25.01], [3.23, 3.76, 24.97], [0.62, 1.83, 24.95], [5.18, 0.81, 26.52], [2.61, 4.75, 26.56], [3.22, 1.02, 26.69], [0.63, 4.57, 26.56], [4.96, 3.28, 27.72], [2.54, 2.08, 28.32], [3.25, 3.86, 28.17], [0.68, 1.72, 28.08], [3.86, 4.86, 50.4], [2.01, 2.05, 49.08], [0.04, 2.05, 49.07], [3.98, 2.05, 49.07], [0.94, 4.86, 47.54], [3.87, 2.06, 46.05], [2.57, 4.86, 44.58], [0.6, 4.86, 44.57], [4.53, 4.86, 44.59], [1.1, 2.06, 43.1], [4.04, 4.86, 41.54], [2.57, 2.06, 40.05], [0.6, 2.06, 40.05], [4.53, 2.06, 40.06], [1.1, 4.86, 38.57], [4.04, 2.06, 37.01], [2.57, 4.86, 35.53], [0.6, 4.86, 35.52], [4.53, 4.86, 35.53], [1.18, 2.07, 34.08], [4.08, 4.88, 32.44], [2.81, 2.09, 31.0], [0.84, 2.14, 31.1], [4.78, 2.12, 31.09], [1.16, 5.04, 29.7]], "relaxed_positions_A": [[5.06, 0.71, 7.45], [2.47, 4.9, 7.45], [3.24, 0.98, 7.2], [0.64, 4.63, 7.2], [5.2, 3.69, 8.77], [2.6, 1.91, 8.77], [3.23, 3.76, 8.82], [0.63, 1.84, 8.82], [5.19, 0.92, 10.45], [2.59, 4.68, 10.45], [3.22, 0.95, 10.42], [0.62, 4.65, 10.42], [0.0, 3.73, 12.04], [2.6, 1.87, 12.04], [3.23, 3.73, 12.04], [0.63, 1.87, 12.04], [0.0, 0.93, 13.66], [2.6, 4.66, 13.66], [3.23, 0.93, 13.66], [0.63, 4.66, 13.66], [0.0, 3.73, 15.27], [2.6, 1.87, 15.27], [3.23, 3.73, 15.27], [0.63, 1.87, 15.27], [0.0, 0.93, 16.89], [2.6, 4.66, 16.89], [3.23, 0.93, 16.89], [0.63, 4.66, 16.89], [0.0, 3.73, 18.5], [2.6, 1.87, 18.5], [3.23, 3.73, 18.5], [0.63, 1.87, 18.5], [0.0, 0.93, 20.12], [2.6, 4.66, 20.12], [3.23, 0.93, 20.12], [0.63, 4.66, 20.12], [0.0, 3.73, 21.74], [2.6, 1.87, 21.74], [3.23, 3.73, 21.74], [0.63, 1.87, 21.74], [5.19, 0.92, 23.33], [2.61, 4.68, 23.35], [3.22, 0.96, 23.38], [0.64, 4.67, 23.33], [5.22, 3.68, 24.89], [2.61, 1.89, 25.04], [3.24, 3.76, 24.97], [0.64, 1.82, 24.94], [5.2, 0.79, 26.52], [2.62, 4.75, 26.58], [3.25, 1.02, 26.69], [0.65, 4.56, 26.55], [4.97, 3.25, 27.74], [2.57, 2.07, 28.39], [3.28, 3.87, 28.18], [0.74, 1.72, 28.04], [3.82, 4.88, 50.41], [1.97, 2.07, 49.09], [0.0, 2.08, 49.08], [3.94, 2.08, 49.08], [0.9, 4.88, 47.55], [3.83, 2.09, 46.06], [2.53, 4.88, 44.59], [0.57, 4.88, 44.59], [4.49, 4.88, 44.6], [1.06, 2.09, 43.11], [4.0, 4.88, 41.55], [2.53, 2.09, 40.07], [0.57, 2.09, 40.06], [4.49, 2.09, 40.07], [1.06, 4.88, 38.58], [4.0, 2.09, 37.02], [2.53, 4.88, 35.54], [0.57, 4.88, 35.53], [4.49, 4.88, 35.55], [1.12, 2.09, 34.1], [4.08, 4.91, 32.48], [2.78, 2.11, 31.01], [0.81, 2.15, 31.08], [4.75, 2.13, 31.06], [1.12, 5.06, 29.72]], "largest_force_eV_per_A": 0.076}, "notes_on_the_results": {"warnings": ["In r²SCAN's narrower gaps the two crystals' bands overlap, so charge that passes between them may make the offsets too small."]}, "run_times": ["structure search with the learned potential PET-MAD and D3 (81 atoms): 185 s on 16 vCPUs (Intel Xeon).", "r²SCAN+rVV10 potentials and edges of a bulk crystal in our DFT code, 2 runs (4 to 5 atoms): 4 s each on 16 vCPUs (AMD EPYC).", "HSE06 band edges of a bulk crystal in our DFT code, 2 runs (4 to 5 atoms): 6 to 13 s each on 16 vCPUs (AMD EPYC, Intel Xeon).", "r²SCAN+rVV10 relaxation of a slab in our DFT code, 3 runs (25 to 81 atoms): 60 to 306 s each on 16 vCPUs (AMD EPYC).", "r²SCAN+rVV10 single point of a slab in our DFT code, 3 runs (25 to 81 atoms): 18 to 96 s each on 16 vCPUs (AMD EPYC, Intel Xeon)."]}